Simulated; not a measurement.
{"material": "P-3m1 GeSb₄Te₇(0001) on Fm-3m Li₂O(111)", "family": "junctions of semiconductors and insulators", "design": {"substrate": "Li2O", "film": "GeSb4Te7", "fit": 1}, "method": "Our DFT code. r²SCAN+rVV10 with PAW at 480 eV and a dipole correction, on two stoichiometric slabs that meet at one interface, in vacuum. A metal's slab is about 12 Å thick, and another's about 18 to 22 Å, or less in the densest crystals. The learned potential PET-MAD, with D3, thins the strained film, relaxes each slab's far face, and searches the placings of a few stored endings. It moves a magnetic metal, and some other magnets, only as a whole, and those thin as a usual metal does. For up to three pairs of endings, DFT then relaxes up to 6 Å on each side of the interface, with the rest of the film rigid, and the same atoms of each slab alone. The values are those of the pair with the highest work of separation less the cost of its two cuts, which is the potential's less what the bare slabs gain in DFT. Band edges are the unstrained bulk crystals' in HSE06, plus spin–orbit shifts from r²SCAN in VASP where an element is as heavy as Cu (in a magnet, only with Se, Br, Te or I). They are lined up by the atoms' potentials in each slab's middle, and followed to the interface along any field there. Where a metal's carriers enter r²SCAN's own bands, they are read just behind the relaxed atoms. The crystals were relaxed once beforehand in VASP's r²SCAN+rVV10, and PET-MAD ranked their faces.", "check_against_measurements": {"summary": "The valence offsets were compared with published measurements on 103 pairs, whatever face was measured, and the conduction offsets on 40, many of them derived from measured gaps. They were 0.91 and 0.93 eV off (root mean square). Half of the valence offsets were within 0.38 eV, but 19 missed by over 1 eV, and the worst by 3.9 eV. Sorted afterwards, those with a face that is said to be made neutral by a partly filled plane, or with a warning of a field, did no better than predicting no change, and those with a gap of over 6 eV were about 1.2 eV off. The work and the dipole are unchecked. About a fifth of the library was added after this comparison: most of its magnets, ordered alloys and semimetals, every crystal of over 24 atoms, and those with Pr, Nd or a noble gas.", "properties": {"valence offset": {"bar": "missed, with a mean error in a change of 0.92 eV, against a bar of 0.35 and 1.76 for predicting no change", "least_change_taken_as_resolved": "0.95 eV"}, "conduction offset": {"bar": "missed, with a mean error in a change of 0.70 eV, against a bar of 0.35 and 1.42 for predicting no change", "least_change_taken_as_resolved": "0.95 eV"}}}, "known_limit": "Our DFT code often warns that a k-mesh, which is shifted off Γ, lacks the crystal's symmetry. For 107 bulk crystals with that warning, the HSE06 gaps were within 0.1 eV of VASP's. Its effect on the slabs is untested.", "no_result": "The band edges of bulk GeSb₄Te₇ couldn't be calculated, so no DFT was run on the interface. The electrons did not reach self-consistency.", "run_times": ["r²SCAN+rVV10 potentials and edges of a bulk crystal in our DFT code, 2 runs (3 to 12 atoms): 4 to 17 s each on 16 vCPUs (AMD EPYC).", "HSE06 band edges of a bulk crystal in our DFT code, 2 runs (3 to 12 atoms): 4 to 36 s each on 16 vCPUs (AMD EPYC).", "a step, with no result: 393 s on 16 vCPUs (AMD EPYC).", "structure search with the learned potential PET-MAD and D3 (195 atoms): 472 s on 16 vCPUs (AMD EPYC)."]}